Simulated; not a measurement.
{"formula": "Cs2LaF6", "space_group": "P-62m", "property": "band gap", "method": {"name": "HSE06, without phonons or spin–orbit coupling", "program": "dft", "known_error": "In our tests HSE06 and r²SCAN disagreed on which magnets are half-metals, as on Co₂MnSi and Co₂FeSi, and we have no test of one spin's gap against measurement."}, "notes": ["HSE06 exaggerates a metal's splitting of the spins, and can make a half-metal of one that really has no such gap, or no moments.", "The calculation keeps the crystal's symmetry, so it could miss a gap that needs orbitals or charges to order, or atoms to pair.", "The remaining notes are on the crystal's structure and ground state.", "r²SCAN can give a metal moments that are too large, or that the real one lacks, and can choose the wrong order."], "caution": "The crystal's structure or ground state is in some doubt; see the notes after the results.", "values": {"band_gap_eV": 0.0, "gap_of_one_spin_eV": 9.2, "sizes_of_the_largest_moments_within_atomic_spheres_μB": {"F": 0.22}}, "structure": {"cell": {"a": 7.289, "c": 3.896}, "sites": [["Cs", "2c", "1/3", "2/3", 0], ["La", "1b", 0, 0, 0.5], ["F", "3f", 0.2155, 0, 0], ["F", "3g", 0.6693, 0, 0.5]], "relaxed_in": "r²SCAN", "starting_structure": "a guess, made by putting other elements into another crystal's structure, and relaxing or resizing it with learned potentials"}, "ground_state": {"method": "r²SCAN", "program": "dft", "energy_above_hull_meV_per_atom": 65, "band_gap_eV": 0.0, "magnetic_order": "ferromagnetic", "kind_of_order_is_decided_in_this_method": false}, "notes_on_the_results": {"notes": ["It is a half-metal in HSE06: the majority spin has a gap of 9.20 eV, with the Fermi level about 1.0 eV above the gap's lower edge.", "In r²SCAN it is a half-metal too.", "The remaining notes are on the crystal's structure and ground state.", "The magnetic order is undecided, since the lowest states are too close to rank with confidence.", "The crystal's carriers and moments are those of holes in its anions' p bands. A functional without exact exchange spreads such holes too far, and so can a hybrid on the same symmetric structure. A real crystal would probably trap them, on single anions or in bonds between two, and not be a magnetic metal."]}, "run_times": {"this_property": ["HSE06 single point with band energies (9 atoms, 112 k-points, bands at 12 k-points, spin-polarised): 85 s on 16 vCPUs (Intel Xeon)."]}}